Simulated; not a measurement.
{"formula": "Y2MoC2", "space_group": "P4_2/mnm", "property": "orbital make-up of the electronic states", "method": {"name": "r²SCAN, with Löwdin's projections of the states", "program": "our DFT code", "known_error": "In our tests on 61 crystals, our DFT code and VASP agreed within 0.05 eV on a centre and 1 point on a share nine times in ten, but another choice of orbitals often changes a share by 10 to 60% of itself, and typically moves a centre by 0.1 eV, or by 0.3 for an early metal's d and 0.7 for a metal's p."}, "notes": ["Our DFT code projects the states on free atoms' orbitals, made orthogonal by Löwdin's method, and our own script averages over energy, so counts and shares are approximate.", "A shell's centre is the mean energy of the middle 80% of its filled states, over all its element's atoms, and its marks are the means around their 10% and 90% points. Its count includes its share of the bonds, so a formally empty shell has one too.", "Energies are from the Fermi level, and states are counted down to −17 eV. A shell may have gaps between its marks, so its centre is a mean and needn't be a level. Weight in a distant band can pull a mark far out, and the centre too.", "Densities of states are of both spins, and are converged to about 5%, except beside narrow peaks and in dips. Those at the Fermi level are averaged over about 0.1 eV, so beside a steep edge they take in its tail.", "The rest of the states lies in shells that aren't named, such as most elements' outer s, or in no orbital, as between the atoms. Most metals' empty p shells aren't projected on, so their neighbours' counts and shares take in part of that weight.", "The d shell of Y is wide enough to take in part of the neighbours' states, so its weight in the filled states and at the Fermi level can be too high."], "values": {"filled_shells": {"Y 4d": {"electrons_per_atom": 2.0, "centre_eV": null, "lower_mark_eV": null, "upper_mark_eV": -0.5}, "Mo 4d": {"electrons_per_atom": 4.9, "centre_eV": -3.15, "lower_mark_eV": null, "upper_mark_eV": -0.7}, "C 2p": {"electrons_per_atom": 3.2, "centre_eV": -3.39, "lower_mark_eV": -4.8, "upper_mark_eV": -1.9}}, "states_at_the_fermi_level_per_eV_per_atom": 0.39, "mean_states_per_eV_per_atom_in_ranges_from_the_fermi_level": {"−1.5 to 0 eV": 0.45, "−0.3 to 0 eV": 0.3, "0 to 0.3 eV": 0.52, "0 to 1.5 eV": 0.46}, "shares_at_the_fermi_level_percent": {"Y 4d": 43, "Mo 4d": 35, "C 2p": 10, "the rest": 12}, "states_at_the_fermi_level_per_eV_per_atom_of_its_element": {"Y 4d": 0.42, "Mo 4d": 0.69, "C 2p": 0.097}}, "structure": {"cell": {"a": 5.736, "c": 9.888}, "sites": [["Y", "8j", 0.2008, 0.2008, 0.3433], ["Mo", "4f", 0.1759, 0.1759, 0], ["C", "4c", 0, 0.5, 0], ["C", "4e", 0, 0, 0.1547]], "relaxed_in": "r²SCAN", "starting_structure": "a guess, made by putting other elements into another crystal's structure, and relaxing or resizing it with learned potentials"}, "ground_state": {"method": "r²SCAN", "program": "our DFT code", "energy_above_hull_meV_per_atom": 6, "magnetic_order": "none"}, "notes_on_the_results": {"notes": ["Part of Y 4d lies far down, among the s bands, which pull its lower mark down to −8.3 eV, and can pull its centre too, which comes out at −2.56 eV, so neither is given as a value.", "Part of Mo 4d lies far down, among the s bands, which pull its lower mark down to −7.4 eV, so that isn't given as a value.", "Within 1.5 eV of the Fermi level the density of states, per eV and atom and averaged over about 0.1 eV, is highest (0.96) at −1.05 eV. It stays above half of that from −1.23 to −0.83 eV. Within 1.5 eV of the Fermi level it is lowest (0.22) at −1.40 eV."]}, "run_times": {"this_property": ["Our DFT code, r²SCAN single point with density of states (20 atoms, 144 k-points, 1,008-point k-mesh for the density of states): 30 s on 16 vCPUs (AMD EPYC)."]}}